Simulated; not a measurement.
{"material": "P-43m Cu₃TaSe₄(100) on I4/mmm SrO₂(001)", "family": "junctions of semiconductors and insulators", "design": {"substrate": "SrO2", "film": "Cu3TaSe4", "fit": 1}, "method": "One abrupt interface between two stoichiometric slabs in vacuum, at 0 K, with the film strained to the substrate. Indices are on the axes of each space group's standard setting. Each crystal was relaxed beforehand in r²SCAN+rVV10 in VASP. The learned potential PET-MAD ranked its faces and endings, and with D3 chose the arrangement, and but for magnetic metals and some other magnets set the film's thinning and inner displacements and each slab's far face, which DFT holds as they are. r²SCAN+rVV10 in our DFT code (PAW, 480 eV, dipole correction) relaxed up to 6 Å on each side of the interface, and the same atoms of each slab alone, for up to three pairs of endings. The values are those of the pair with the highest work of separation less the cost of its two cuts, which is the potential's. That pair's bare film is then compared, by its shape, with a table, made once beforehand, of the substrates that this library's calculations relaxed for the same cut of its face. Here the most like of them lies clearly above the lowest in a cell that tiles this one, of those with no more paired anions. So the film is also started from that lowest slab, strained to fit, and relaxed and run in the same way as the search's. It ends 0.21 J/m² lower, so the work of separation, the film's bare levels and the dipole are that film's. The field that carries the film's band edges to the interface in the joined cell is still fitted with the search's own film. Band edges are those of the unstrained bulk crystals in HSE06, plus any spin–orbit shift, lined up by the atoms' potentials in each slab's middle, and followed to the interface along any field there. The spin–orbit shifts of SrO₂ and Cu₃TaSe₄ are from r²SCAN in VASP.", "check_against_measurements": {"summary": "The valence offsets were compared with published measurements on 103 pairs, whatever face was measured, and the conduction offsets on 40, many of them derived from measured gaps. They were 0.91 and 0.93 eV off (root mean square). Half of the valence offsets were within 0.38 eV, but 19 missed by over 1 eV, and the worst by 3.9 eV. Sorted afterwards, those with a face that is said to be made neutral by a partly filled plane, or with a warning of a field, did no better than predicting no change, and those with a gap of over 6 eV were about 1.2 eV off. The work and the dipole are unchecked. About a fifth of the library was added after this comparison: most of its magnets, ordered alloys and semimetals, every crystal of over 24 atoms, and those with Pr, Nd or a noble gas.", "properties": {"valence offset": {"bar": "missed, with a mean error in a change of 0.92 eV, against a bar of 0.35 and 1.76 for predicting no change", "least_change_taken_as_resolved": "0.95 eV"}, "conduction offset": {"bar": "missed, with a mean error in a change of 0.70 eV, against a bar of 0.35 and 1.42 for predicting no change", "least_change_taken_as_resolved": "0.95 eV"}}}, "known_limit": "Our DFT code often warns that a k-mesh, which is shifted off Γ, lacks the crystal's symmetry. For 107 bulk crystals with that warning, the HSE06 gaps were within 0.1 eV of VASP's. Its effect on the slabs is untested.", "warnings": ["Nothing tests how far the two crystals would react in time, or whether this interface could be grown. Other faces, endings or oxygen contents can give very different values."], "caution": "Some of these results are doubtful; see the notes after them.", "substrate": {"formula": "SrO2", "space_group": "I4/mmm", "lattice_lengths_A": [3.532, 3.532, 6.64], "face": "(001)", "cells_in_the_ending": 1, "outer_planes_before_relaxing": "O, Sr at 0.7 Å, O at 1.5 Å", "on_the_relaxed_bare_face": "each element's outermost atom lies at a depth of 0.0 Å for O and 0.8 Å for Sr", "hse06_gap_eV": 4.7, "r2scan_rvv10_gap_without_spin_orbit_coupling_eV": 3.46, "spin_orbit_coupling_included": true, "bare_ionisation_energy_eV": 5.97, "bare_electron_affinity_eV": 1.27}, "film": {"formula": "Cu3TaSe4", "space_group": "P-43m", "lattice_lengths_A": [5.619, 5.619, 5.619], "face": "(100)", "cells_in_the_ending": 2, "outer_planes_before_relaxing": "Cu, Se₄ at 1.4 Å, Cu₄Ta₂ at 2.8 Å", "on_the_relaxed_bare_face": "each element's outermost atom lies at a depth of 0.0 Å for Se, 1.4 Å for Cu and 1.5 Å for Ta", "note": "The lattice lengths are the unstrained crystal's, and the bare levels the strained film's.", "hse06_gap_eV": 2.39, "r2scan_rvv10_gap_without_spin_orbit_coupling_eV": 1.74, "spin_orbit_coupling_included": true, "bare_ionisation_energy_eV": 6.21, "bare_electron_affinity_eV": 3.81}, "fit": "2 cells of Cu₃TaSe₄(100) on 5 of SrO₂(001), with [011] along [120], in 62.4 Å² and 154 atoms; the film is strained by −0.6% and −0.6% in the plane and +0.4% along its normal", "values": {"valence_offset_eV": null, "conduction_offset_eV": null, "work_of_separation_J_per_m2": 0.37, "shortest_distance_across_A": 1.91, "interface_dipole_eV": null, "alignment": null}, "standard_errors": {}, "definitions": {"valence_offset_eV": "The film's valence edge less the substrate's.", "conduction_offset_eV": "The film's conduction edge less the substrate's.", "work_of_separation_J_per_m2": "The energy to part the interface into two relaxed slabs, with the film still strained.", "shortest_distance_across_A": "The shortest distance between an atom of the substrate and one of the film.", "interface_dipole_eV": "How far joining raises the film's levels against the substrate's, from where a common vacuum level puts them."}, "search": ["the learned potential PET-MAD, with D3's dispersion, relaxed 32 placings, and has a work of separation of 0.64 J/m² for this one, against its own bare slabs", "SrO₂ ends, before relaxing and in one cell of its face, in O, Sr at 0.7 Å, O at 1.5 Å", "Cu₃TaSe₄(100) is made neutral by a partly filled outer plane, and ends, before relaxing and in 2 cells of its face, in Cu, Se₄ at 1.4 Å, Cu₄Ta₂ at 2.8 Å"], "other_endings": [], "bonding": "shortest distance across 1.91 Å (Cu–O, the film's atom first); contacts within 1.17 times their covalent radii and 0.7 Å of both atoms' shortest: Cu–O 1.6 per nm² at 1.91 Å, Se–Sr 1.6 per nm² at 3.68 Å", "structure": {"cell_A": [[3.532, 7.063, 0.0], [-7.063, 3.532, 0.0], [0.0, 0.0, 56.0]], "symbols": "O Sr O O Sr O O Sr O O Sr O O Sr O O Sr O O Sr O O Sr O O Sr O O Sr O O Sr O O Sr O O Sr O O Sr O O Sr O O Sr O O Sr O O Sr O O Sr O O Sr O O Sr O O Sr O O Sr O O Sr O O Sr O O Sr O O Sr O O Sr O O Sr O O Sr O Cu Se Se Se Se Cu Cu Ta Cu Cu Ta Se Se Se Se Cu Cu Se Se Se Se Cu Cu Ta Cu Cu Ta Se Se Se Se Cu Cu Se Se Se Se Cu Cu Ta Cu Cu Ta Se Se Se Se Cu Cu Se Se Se Se Cu Cu Ta Cu Cu Ta Se Se Se Se Cu", "substrate_atoms": 90, "positions_from_the_learned_potential_A": [[-0.0, 7.06, 7.14], [-1.77, 5.29, 7.94], [-0.0, 7.06, 8.65], [-1.78, 5.3, 10.49], [-3.54, 3.53, 11.24], [-1.77, 5.3, 11.98], [-3.53, 3.53, 13.8], [-1.77, 5.3, 14.55], [-3.53, 3.53, 15.3], [-1.77, 5.3, 17.12], [-3.53, 3.53, 17.87], [-1.77, 5.3, 18.62], [-3.53, 3.53, 20.44], [-1.77, 5.3, 21.18], [-3.54, 3.55, 21.94], [-1.79, 5.32, 23.72], [-3.51, 3.5, 24.56], [-1.75, 5.31, 25.23], [-3.54, 3.52, 7.14], [-1.77, 8.82, 7.94], [-3.53, 3.53, 8.65], [-1.78, 8.83, 10.49], [-3.54, 7.06, 11.24], [-1.77, 8.83, 11.98], [-3.53, 7.06, 13.8], [-1.77, 8.83, 14.55], [-3.53, 7.06, 15.3], [-1.77, 8.83, 17.12], [-3.53, 7.06, 17.87], [-1.77, 8.83, 18.62], [-3.53, 7.06, 20.44], [-1.76, 8.82, 21.2], [-3.57, 7.05, 21.94], [-1.78, 8.82, 23.74], [-3.51, 7.07, 24.53], [-1.77, 8.84, 25.26], [-3.54, 7.06, 7.14], [-5.3, 5.29, 7.94], [-3.53, 7.06, 8.65], [-5.31, 5.3, 10.49], [3.53, 7.06, 11.24], [-5.3, 5.3, 11.98], [0.0, 0.0, 13.8], [-5.3, 5.3, 14.55], [0.0, 0.0, 15.3], [-5.3, 5.3, 17.12], [0.0, 0.0, 17.87], [-5.3, 5.3, 18.62], [0.0, 0.0, 20.44], [-5.29, 5.29, 21.14], [-7.04, 3.56, 21.94], [-5.41, 5.3, 24.0], [3.49, 7.0, 24.46], [-5.09, 5.25, 25.48], [3.53, 7.06, 7.14], [1.76, 5.29, 7.94], [-3.53, 10.59, 8.65], [1.76, 5.3, 10.49], [-0.0, 3.53, 11.24], [1.77, 5.3, 11.98], [-0.0, 3.53, 13.8], [1.77, 5.3, 14.55], [-0.0, 3.53, 15.3], [1.77, 5.3, 17.12], [-0.0, 3.53, 17.87], [1.77, 5.3, 18.62], [-0.0, 3.53, 20.44], [1.77, 5.3, 21.17], [0.02, 3.5, 21.93], [1.75, 5.34, 23.74], [-0.05, 3.62, 24.38], [1.74, 5.26, 25.24], [-0.0, 3.52, 7.14], [-1.77, 1.76, 7.94], [-0.0, 3.53, 8.65], [-1.78, 1.77, 10.49], [-0.0, 7.06, 11.24], [-1.77, 1.77, 11.98], [-0.0, 7.06, 13.8], [-1.77, 1.77, 14.55], [-0.0, 7.06, 15.3], [-1.77, 1.77, 17.12], [-0.0, 7.06, 17.87], [-1.77, 1.77, 18.62], [-0.0, 7.06, 20.44], [-1.78, 1.76, 21.19], [0.01, 7.06, 21.94], [-1.79, 1.78, 23.78], [-0.0, 7.08, 24.57], [-1.67, 1.77, 25.28], [-1.63, 7.54, 48.86], [0.19, 6.65, 47.74], [-3.43, 8.46, 47.73], [-5.13, 4.9, 47.78], [-1.64, 3.15, 47.78], [-0.8, 4.89, 46.34], [-2.52, 1.44, 46.33], [-1.62, 7.56, 46.28], [-5.98, 3.16, 46.34], [-4.25, 6.61, 46.33], [0.15, 2.26, 46.43], [-4.26, 2.28, 44.89], [-2.51, 5.77, 44.89], [1.02, 4.03, 44.96], [-0.74, 0.49, 44.97], [-1.63, 7.56, 43.53], [0.14, 2.26, 43.53], [0.16, 6.67, 42.13], [-3.41, 8.44, 42.13], [-5.14, 4.91, 42.13], [-1.64, 3.14, 42.13], [-0.74, 4.91, 40.72], [-2.5, 1.38, 40.7], [-1.62, 7.56, 40.71], [-6.04, 3.14, 40.72], [-4.27, 6.67, 40.7], [0.14, 2.26, 40.71], [-4.27, 2.28, 39.29], [-2.51, 5.77, 39.29], [1.03, 4.04, 39.29], [-0.74, 0.48, 39.29], [-1.63, 7.56, 37.88], [0.14, 2.26, 37.88], [0.16, 6.67, 36.49], [-3.41, 8.44, 36.48], [-5.14, 4.91, 36.49], [-1.64, 3.14, 36.48], [-0.74, 4.91, 35.07], [-2.5, 1.38, 35.06], [-1.62, 7.56, 35.06], [-6.04, 3.14, 35.07], [-4.27, 6.67, 35.06], [0.14, 2.26, 35.06], [-4.27, 2.28, 33.64], [-2.51, 5.77, 33.64], [1.03, 4.04, 33.64], [-0.74, 0.48, 33.64], [-1.6, 7.55, 32.23], [0.12, 2.28, 32.27], [0.13, 6.62, 30.8], [-3.35, 8.47, 30.83], [-5.13, 4.94, 30.92], [-1.68, 3.12, 30.88], [-0.87, 4.86, 29.42], [-2.49, 1.35, 29.44], [-1.62, 7.56, 29.35], [-5.9, 3.17, 29.46], [-4.28, 6.68, 29.48], [0.13, 2.25, 29.5], [-4.19, 2.27, 28.01], [-2.58, 5.8, 28.0], [1.0, 4.03, 28.05], [-0.67, 0.4, 28.06], [0.75, 1.93, 26.93]], "relaxed_positions_A": [[-0.0, 7.06, 7.14], [-1.77, 5.29, 7.94], [-0.0, 7.06, 8.65], [-1.78, 5.3, 10.49], [-3.54, 3.53, 11.24], [-1.77, 5.3, 11.98], [-3.53, 3.53, 13.8], [-1.77, 5.3, 14.55], [-3.53, 3.53, 15.3], [-1.77, 5.3, 17.12], [-3.53, 3.53, 17.87], [-1.77, 5.3, 18.62], [-3.53, 3.53, 20.44], [-1.77, 5.31, 21.19], [-3.55, 3.56, 21.93], [-1.79, 5.31, 23.7], [-3.53, 3.5, 24.52], [-1.78, 5.32, 25.2], [-3.54, 3.52, 7.14], [-1.77, 8.82, 7.94], [-3.53, 3.53, 8.65], [-1.78, 8.83, 10.49], [-3.54, 7.06, 11.24], [-1.77, 8.83, 11.98], [-3.53, 7.06, 13.8], [-1.77, 8.83, 14.55], [-3.53, 7.06, 15.3], [-1.77, 8.83, 17.12], [-3.53, 7.06, 17.87], [-1.77, 8.83, 18.62], [-3.53, 7.06, 20.44], [-1.76, 8.82, 21.2], [-3.57, 7.05, 21.93], [-1.8, 8.82, 23.71], [-3.52, 7.08, 24.51], [-1.78, 8.85, 25.22], [-3.54, 7.06, 7.14], [-5.3, 5.29, 7.94], [-3.53, 7.06, 8.65], [-5.31, 5.3, 10.49], [3.53, 7.06, 11.24], [-5.3, 5.3, 11.98], [0.0, 0.0, 13.8], [-5.3, 5.3, 14.55], [0.0, 0.0, 15.3], [-5.3, 5.3, 17.12], [0.0, 0.0, 17.87], [-5.3, 5.3, 18.62], [0.0, 0.0, 20.44], [-5.29, 5.29, 21.15], [-7.04, 3.57, 21.93], [-5.43, 5.31, 23.96], [3.47, 7.01, 24.45], [-5.1, 5.27, 25.43], [3.53, 7.06, 7.14], [1.76, 5.29, 7.94], [-3.53, 10.59, 8.65], [1.76, 5.3, 10.49], [-0.0, 3.53, 11.24], [1.77, 5.3, 11.98], [0.0, 3.53, 13.8], [1.77, 5.3, 14.55], [0.0, 3.53, 15.3], [1.77, 5.3, 17.12], [0.0, 3.53, 17.87], [1.77, 5.3, 18.62], [0.0, 3.53, 20.44], [1.77, 5.3, 21.19], [0.03, 3.5, 21.93], [1.74, 5.33, 23.73], [-0.07, 3.62, 24.38], [1.73, 5.27, 25.23], [-0.0, 3.52, 7.14], [-1.77, 1.76, 7.94], [-0.0, 3.53, 8.65], [-1.78, 1.77, 10.49], [-0.0, 7.06, 11.24], [-1.77, 1.77, 11.98], [0.0, 7.06, 13.8], [-1.77, 1.77, 14.55], [0.0, 7.06, 15.3], [-1.77, 1.77, 17.12], [0.0, 7.06, 17.87], [-1.77, 1.77, 18.62], [0.0, 7.06, 20.44], [-1.77, 1.77, 21.19], [0.01, 7.06, 21.93], [-1.82, 1.78, 23.74], [-0.02, 7.09, 24.52], [-1.68, 1.78, 25.24], [-1.6, 7.53, 48.88], [0.22, 6.64, 47.75], [-3.4, 8.44, 47.75], [-5.1, 4.88, 47.8], [-1.61, 3.13, 47.8], [-0.77, 4.87, 46.36], [-2.49, 1.42, 46.34], [-1.59, 7.54, 46.3], [-5.95, 3.14, 46.36], [-4.22, 6.6, 46.35], [0.18, 2.24, 46.45], [-4.23, 2.26, 44.9], [-2.48, 5.75, 44.9], [1.05, 4.01, 44.98], [-0.71, 0.48, 44.98], [-1.6, 7.54, 43.54], [0.17, 2.24, 43.54], [0.19, 6.65, 42.14], [-3.38, 8.42, 42.14], [-5.11, 4.89, 42.14], [-1.61, 3.12, 42.14], [-0.71, 4.89, 40.73], [-2.47, 1.36, 40.71], [-1.59, 7.54, 40.72], [-6.01, 3.12, 40.73], [-4.24, 6.65, 40.71], [0.17, 2.24, 40.72], [-4.24, 2.26, 39.3], [-2.48, 5.76, 39.3], [1.06, 4.03, 39.3], [-0.71, 0.46, 39.3], [-1.6, 7.54, 37.9], [0.17, 2.24, 37.9], [0.19, 6.65, 36.5], [-3.38, 8.42, 36.5], [-5.11, 4.89, 36.5], [-1.61, 3.12, 36.5], [-0.71, 4.89, 35.09], [-2.47, 1.36, 35.07], [-1.59, 7.54, 35.08], [-6.01, 3.12, 35.09], [-4.24, 6.65, 35.07], [0.17, 2.24, 35.08], [-4.24, 2.26, 33.66], [-2.48, 5.76, 33.66], [1.06, 4.03, 33.66], [-0.71, 0.46, 33.66], [-1.57, 7.53, 32.24], [0.14, 2.26, 32.28], [0.18, 6.62, 30.81], [-3.33, 8.45, 30.85], [-5.11, 4.92, 30.93], [-1.65, 3.11, 30.88], [-0.81, 4.86, 29.45], [-2.47, 1.35, 29.43], [-1.59, 7.54, 29.38], [-5.9, 3.15, 29.49], [-4.24, 6.66, 29.5], [0.17, 2.24, 29.5], [-4.19, 2.26, 28.02], [-2.53, 5.78, 28.03], [1.06, 4.02, 28.07], [-0.63, 0.4, 28.05], [0.79, 1.93, 26.93]], "largest_force_eV_per_A": 0.05}, "notes_on_the_results": {"warnings": ["Cu₃TaSe₄'s bare levels, and so the dipole, are those of its partly filled plane, and may be far from a real surface's. So may the line-up, where the crystals hardly bond.", "Alone, the slab of Cu₃TaSe₄ has rearranged, moving an atom of Cu by 3.9 Å. Its bare levels are that slab's, and the work is measured against it.", "The joined cell is the search's own, and wasn't started again from the lower bare film, so it may not be the lowest. A lower one would have a higher work, and could have another line-up and dipole.", "The comparison with measurements had each search's own bare slabs and joined cell, so it doesn't test a work that is found this way."], "why_null": "Values of valence_offset_eV, conduction_offset_eV, interface_dipole_eV and alignment that aren't known to be sound are left out."}, "run_times": ["structure search with the learned potential PET-MAD and D3 (154 atoms): 309 s on 16 vCPUs (AMD EPYC).", "r²SCAN+rVV10 potentials and edges of a bulk crystal in our DFT code, 2 runs (3 to 8 atoms): 5 to 7 s each on 16 vCPUs (AMD EPYC, Intel Xeon).", "HSE06 band edges of a bulk crystal in our DFT code, 2 runs (3 to 8 atoms): 8 to 12 s each on 16 vCPUs (AMD EPYC, Intel Xeon).", "r²SCAN+rVV10 relaxation of a slab in our DFT code, 3 runs (64 to 154 atoms): 54 to 292 s each on 16 vCPUs (AMD EPYC, Intel Xeon).", "r²SCAN+rVV10 single point of a slab in our DFT code, 3 runs (64 to 154 atoms): 75 to 354 s each on 16 vCPUs (AMD EPYC, Intel Xeon).", "r²SCAN+rVV10 relaxation of the film that starts from the table's slab in our DFT code (64 atoms): 92 s on 16 vCPUs (Intel Xeon).", "r²SCAN+rVV10 single point of the film that starts from the table's slab in our DFT code (64 atoms): 100 s on 16 vCPUs (Intel Xeon).", "HSE06 band edges of SrO₂, at listed points and over the zone, in our DFT code (3 atoms): 11 s on 16 vCPUs (Intel Xeon).", "HSE06 band edges of Cu₃TaSe₄, at listed points and over the zone, in our DFT code (8 atoms): 18 s on 16 vCPUs (AMD EPYC)."]}